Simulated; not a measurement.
{"material": "F-43m ZnS(110) on P-4m2 CdZnTe₂(100) [zincblende (110)]", "family": "junctions of semiconductors and insulators", "design": {"substrate": "CdZnTe2", "film": "ZnS", "fit": 1}, "method": "One abrupt interface between two stoichiometric slabs in vacuum, at 0 K, with the film strained to the substrate. Indices are on the axes of each space group's standard setting. Each crystal was relaxed beforehand in r²SCAN+rVV10 in VASP. The learned potential PET-MAD ranked its faces and endings, and with D3 chose the arrangement, and but for magnetic metals and some other magnets set the film's thinning and inner displacements and each slab's far face, which DFT holds as they are. r²SCAN+rVV10 in our DFT code (PAW, 480 eV, dipole correction) relaxed up to 6 Å on each side of the interface, and the same atoms of each slab alone, for up to three pairs of endings. The values are those of the pair with the highest work of separation less the cost of its two cuts, which is the potential's less what the bare slabs gain in DFT. Band edges are those of the unstrained bulk crystals in HSE06, plus any spin–orbit shift from r²SCAN in VASP, lined up by the atoms' potentials in each slab's middle, and followed to the interface along any field there.", "check_against_measurements": {"summary": "The valence offsets were compared with published measurements on 103 pairs, whatever face was measured, and the conduction offsets on 40, many of them derived from measured gaps. They were 0.91 and 0.93 eV off (root mean square). Half of the valence offsets were within 0.38 eV, but 19 missed by over 1 eV, and the worst by 3.9 eV. Sorted afterwards, those with a face that is said to be made neutral by a partly filled plane, or with a warning of a field, did no better than predicting no change, and those with a gap of over 6 eV were about 1.2 eV off. The work and the dipole are unchecked. About a fifth of the library was added after this comparison: most of its magnets, ordered alloys and semimetals, every crystal of over 24 atoms, and those with Pr, Nd or a noble gas.", "properties": {"valence offset": {"bar": "missed, with a mean error in a change of 0.92 eV, against a bar of 0.35 and 1.76 for predicting no change", "least_change_taken_as_resolved": "0.95 eV"}, "conduction offset": {"bar": "missed, with a mean error in a change of 0.70 eV, against a bar of 0.35 and 1.42 for predicting no change", "least_change_taken_as_resolved": "0.95 eV"}}}, "known_limit": "Our DFT code often warns that a k-mesh, which is shifted off Γ, lacks the crystal's symmetry. For 107 bulk crystals with that warning, the HSE06 gaps were within 0.1 eV of VASP's. Its effect on the slabs is untested.", "warnings": ["Under this face, CdZnTe₂'s ordered cell has planes with unlike shares of Cd and Zn, where a random alloy's are alike. So its bare levels and the values belong to this ordering and ending, and needn't be the alloy's.", "CdZnTe₂ is a small ordered cell, which stands for a crystal whose mixed atoms are usually disordered. Its gap and band edges may differ from a random one's by a few tenths of an eV.", "Nothing tests how far the two crystals would react in time, or whether this interface could be grown. Other faces, endings or oxygen contents can give very different values."], "substrate": {"formula": "CdZnTe2", "space_group": "P-4m2", "lattice_lengths_A": [4.431, 4.431, 6.381], "face": "(100)", "cells_in_the_ending": 1, "outer_planes_before_relaxing": "CdTe, ZnTe at 2.2 Å", "on_the_relaxed_bare_face": "each element's outermost atom lies at a depth of 0.0 Å for Te, 0.7 Å for Cd and 2.3 Å for Zn", "hse06_gap_eV": 1.53, "r2scan_rvv10_gap_without_spin_orbit_coupling_eV": 1.36, "spin_orbit_coupling_included": true, "bare_ionisation_energy_eV": 5.32, "bare_electron_affinity_eV": 3.79}, "film": {"formula": "ZnS", "space_group": "F-43m", "lattice_lengths_A": [5.37, 5.37, 5.37], "face": "(110)", "cells_in_the_ending": 1, "outer_planes_before_relaxing": "ZnS, ZnS at 1.9 Å", "on_the_relaxed_bare_face": "each element's outermost atom lies at a depth of 0.0 Å for S and 0.5 Å for Zn", "note": "The lattice lengths are the unstrained crystal's, and the bare levels the strained film's.", "hse06_gap_eV": 3.4, "r2scan_rvv10_gap_without_spin_orbit_coupling_eV": 2.7, "spin_orbit_coupling_included": true, "bare_ionisation_energy_eV": 6.76, "bare_electron_affinity_eV": 3.36}, "fit": "4 cells of ZnS(110) on 3 of CdZnTe₂(100), with [1-10] along [011], in 84.8 Å² and 140 atoms; the film is strained by +2.9% and +1.0% in the plane and −1.2% along its normal", "values": {"valence_offset_eV": -1.24, "conduction_offset_eV": 0.64, "work_of_separation_J_per_m2": 0.21, "shortest_distance_across_A": 2.72, "interface_dipole_eV": 0.21, "alignment": "straddling (type I), with the lower conduction edge in CdZnTe₂ and the higher valence edge in CdZnTe₂"}, "standard_errors": {}, "definitions": {"valence_offset_eV": "The film's valence edge less the substrate's.", "conduction_offset_eV": "The film's conduction edge less the substrate's.", "work_of_separation_J_per_m2": "The energy to part the interface into two relaxed slabs, with the film still strained.", "shortest_distance_across_A": "The shortest distance between an atom of the substrate and one of the film.", "interface_dipole_eV": "How far joining raises the film's levels against the substrate's, from where a common vacuum level puts them."}, "search": ["the learned potential PET-MAD, with D3's dispersion, relaxed 32 placings of 2 pairs of endings, and has a work of separation of 0.21 J/m² for this one", "CdZnTe₂ ends, before relaxing and in one cell of its face, in CdTe, ZnTe at 2.2 Å", "ZnS ends, before relaxing and in one cell of its face, in ZnS, ZnS at 1.9 Å", "CdZnTe₂'s indices are on its ordered cell's axes, and its (100) is the (110) face of its parent zincblende"], "other_endings": ["in the same DFT with CdZnTe₂ ending in ZnTe, CdTe at 2.2 Å, which ranks 0.05 J/m² behind: valence offset −1.13 eV, conduction offset +0.74 eV, dipole +0.21 eV and work of separation 0.16 J/m², with a bare ionisation energy of 5.42 eV for CdZnTe₂ and Zn–Te nearest across (its joined cell's furthest atom, of Zn, moved 0.78 Å)"], "bonding": "shortest distance across 2.72 Å (S–Cd, the film's atom first); contacts within 1.17 times their covalent radii and 0.7 Å of both atoms' shortest: S–Cd 2.4 per nm² at 2.72–2.81 Å, Zn–Te 2.4 per nm² at 2.73–2.75 Å", "structure": {"cell_A": [[4.431, 6.381, 0.0], [-8.861, 6.381, 0.0], [0.0, 0.0, 53.76]], "symbols": "Zn Te Cd Te Zn Te Cd Te Zn Te Cd Te Zn Te Cd Te Zn Te Cd Te Zn Te Cd Te Zn Te Cd Te Zn Te Cd Te Zn Te Cd Te Zn Te Cd Te Zn Te Cd Te Zn Te Cd Te Zn Te Cd Te Zn Te Cd Te Zn Te Cd Te Zn S Zn S Zn S Zn S Zn S Zn S Zn S Zn S Zn S Zn S Zn S Zn S Zn S Zn S Zn S Zn S Zn S Zn S Zn S Zn S Zn S Zn S Zn S Zn S Zn S Zn S Zn S Zn S Zn S Zn S Zn S Zn S Zn S Zn S Zn S Zn S Zn S Zn S Zn S Zn S", "substrate_atoms": 60, "positions_from_the_learned_potential_A": [[-2.22, 9.16, 7.83], [-4.43, 8.03, 7.04], [-4.43, 6.47, 9.38], [-2.22, 11.1, 9.55], [-2.22, 9.57, 11.71], [-4.43, 8.11, 11.71], [-4.43, 6.38, 13.92], [-2.22, 11.03, 13.92], [-2.22, 9.57, 16.14], [-4.43, 8.11, 16.14], [-4.43, 6.38, 18.35], [-2.22, 11.03, 18.35], [-2.22, 9.57, 20.57], [-4.43, 8.11, 20.57], [-4.44, 6.46, 22.83], [-2.2, 11.06, 22.79], [-2.16, 9.6, 25.01], [-4.47, 8.26, 25.05], [-4.26, 5.96, 26.55], [-2.09, 10.96, 27.34], [-6.65, 9.16, 7.83], [-0.0, 1.64, 7.04], [0.0, 0.09, 9.38], [2.21, 4.72, 9.55], [2.22, 3.19, 11.71], [0.0, 1.73, 11.71], [0.0, 0.0, 13.92], [2.22, 4.65, 13.92], [2.22, 3.19, 16.14], [0.0, 1.73, 16.14], [0.0, 0.0, 18.35], [2.22, 4.65, 18.35], [2.22, 3.19, 20.57], [0.0, 1.73, 20.57], [-4.44, 12.74, 22.78], [2.19, 4.64, 22.78], [2.02, 3.19, 25.0], [-0.0, 1.54, 25.12], [-4.49, 12.34, 27.26], [1.82, 4.84, 27.05], [-2.22, 2.78, 7.83], [-0.0, 8.03, 7.04], [0.0, 6.47, 9.38], [-2.22, 4.72, 9.55], [-2.22, 3.19, 11.71], [-0.0, 8.11, 11.71], [0.0, 6.38, 13.92], [-2.22, 4.65, 13.92], [-2.22, 3.19, 16.14], [-0.0, 8.11, 16.14], [0.0, 6.38, 18.35], [-2.22, 4.65, 18.35], [-2.22, 3.19, 20.57], [-0.0, 8.11, 20.57], [0.0, 6.41, 22.81], [-2.22, 4.7, 22.69], [-2.06, 3.18, 24.81], [0.04, 8.19, 24.98], [-0.37, 6.67, 27.29], [-2.06, 4.45, 27.02], [-1.63, 3.97, 46.18], [0.32, 4.98, 46.72], [-5.26, 4.21, 44.83], [-3.06, 5.03, 44.75], [-1.93, 4.2, 42.86], [-1.94, 1.83, 42.9], [1.38, 4.21, 41.01], [-3.06, 5.03, 41.0], [-1.94, 4.21, 39.13], [0.26, 5.03, 39.13], [-5.26, 4.21, 37.25], [-3.06, 5.03, 37.25], [-1.94, 4.21, 35.38], [-1.96, 1.84, 35.38], [-5.23, 4.2, 33.51], [-3.04, 5.05, 33.55], [-1.94, 4.26, 31.64], [-2.01, 1.91, 31.68], [-5.32, 4.06, 29.74], [-3.24, 5.07, 29.94], [-6.06, 7.16, 46.18], [-4.11, 8.17, 46.72], [-0.83, 1.02, 44.83], [-7.49, 8.22, 44.75], [-6.36, 7.39, 42.86], [-6.37, 5.02, 42.9], [-3.05, 7.4, 41.01], [-7.49, 8.22, 41.0], [-6.37, 7.4, 39.13], [-4.17, 8.22, 39.13], [-0.83, 1.02, 37.25], [-7.49, 8.22, 37.25], [-6.37, 7.4, 35.38], [-6.39, 5.03, 35.38], [-0.83, 1.02, 33.54], [-7.49, 8.2, 33.47], [-6.37, 7.38, 31.55], [-6.35, 5.0, 31.63], [-0.48, 0.99, 30.32], [-7.37, 8.16, 29.6], [0.58, 7.16, 46.18], [-1.9, 1.79, 46.72], [-3.04, 7.4, 44.83], [-0.85, 8.22, 44.75], [0.28, 7.39, 42.86], [0.27, 5.02, 42.9], [-0.83, 1.02, 41.01], [-0.85, 8.22, 41.0], [0.28, 7.4, 39.13], [-1.96, 1.84, 39.13], [-3.05, 7.4, 37.25], [-0.85, 8.22, 37.25], [0.28, 7.4, 35.38], [0.26, 5.03, 35.38], [-3.03, 7.4, 33.54], [-0.82, 8.2, 33.45], [0.29, 7.3, 31.55], [0.3, 4.96, 31.48], [-2.83, 7.22, 30.27], [-0.82, 8.05, 29.59], [-3.85, 10.35, 46.18], [-6.33, 4.98, 46.72], [1.39, 4.21, 44.83], [-5.28, 11.41, 44.75], [-4.15, 10.58, 42.86], [-4.16, 8.21, 42.9], [-5.26, 4.21, 41.01], [-5.28, 11.41, 41.0], [-4.16, 10.59, 39.13], [-6.39, 5.03, 39.13], [1.38, 4.21, 37.25], [-5.28, 11.41, 37.25], [-4.16, 10.59, 35.38], [-4.17, 8.22, 35.38], [1.35, 4.2, 33.46], [-5.32, 11.43, 33.55], [-4.1, 10.65, 31.74], [-4.2, 8.3, 31.69], [1.66, 4.09, 29.66], [-5.12, 11.54, 29.89]], "relaxed_positions_A": [[-2.22, 9.16, 7.83], [-4.43, 8.03, 7.04], [-4.43, 6.47, 9.38], [-2.22, 11.1, 9.55], [-2.22, 9.57, 11.71], [-4.43, 8.11, 11.71], [-4.43, 6.38, 13.92], [-2.22, 11.03, 13.92], [-2.22, 9.57, 16.14], [-4.43, 8.11, 16.14], [-4.43, 6.38, 18.35], [-2.22, 11.03, 18.35], [-2.22, 9.57, 20.57], [-4.43, 8.11, 20.57], [-4.45, 6.48, 22.85], [-2.2, 11.07, 22.78], [-2.15, 9.61, 25.0], [-4.47, 8.26, 25.08], [-4.26, 5.95, 26.56], [-2.1, 10.96, 27.34], [-6.65, 9.16, 7.83], [-0.0, 1.64, 7.04], [0.0, 0.09, 9.38], [2.21, 4.72, 9.55], [2.22, 3.19, 11.71], [0.0, 1.73, 11.71], [0.0, 0.0, 13.92], [2.22, 4.65, 13.92], [2.22, 3.19, 16.14], [0.0, 1.73, 16.14], [0.0, 0.0, 18.35], [2.22, 4.65, 18.35], [2.22, 3.19, 20.57], [0.0, 1.73, 20.57], [-4.45, 12.74, 22.78], [2.18, 4.63, 22.78], [2.01, 3.19, 25.0], [-0.0, 1.53, 25.12], [-4.5, 12.34, 27.27], [1.82, 4.86, 27.05], [-2.22, 2.78, 7.83], [-0.0, 8.03, 7.04], [0.0, 6.47, 9.38], [-2.22, 4.72, 9.55], [-2.22, 3.19, 11.71], [0.0, 8.11, 11.71], [0.0, 6.38, 13.92], [-2.22, 4.65, 13.92], [-2.22, 3.19, 16.14], [0.0, 8.11, 16.14], [0.0, 6.38, 18.35], [-2.22, 4.65, 18.35], [-2.22, 3.19, 20.57], [0.0, 8.11, 20.57], [-0.0, 6.4, 22.82], [-2.23, 4.71, 22.68], [-2.05, 3.2, 24.8], [0.04, 8.19, 24.98], [-0.39, 6.68, 27.28], [-2.06, 4.45, 27.02], [-1.63, 3.97, 46.18], [0.32, 4.98, 46.72], [-5.25, 4.21, 44.83], [-3.06, 5.03, 44.75], [-1.93, 4.2, 42.86], [-1.94, 1.84, 42.9], [1.39, 4.21, 41.01], [-3.06, 5.03, 41.01], [-1.94, 4.21, 39.13], [0.26, 5.03, 39.13], [-5.26, 4.21, 37.26], [-3.06, 5.03, 37.26], [-1.94, 4.21, 35.38], [-1.95, 1.84, 35.38], [-5.22, 4.2, 33.51], [-3.04, 5.05, 33.55], [-1.94, 4.26, 31.62], [-2.0, 1.91, 31.68], [-5.31, 4.06, 29.75], [-3.25, 5.08, 29.94], [-6.06, 7.16, 46.18], [-4.11, 8.17, 46.72], [-0.82, 1.02, 44.83], [-7.49, 8.22, 44.75], [-6.36, 7.39, 42.86], [-6.37, 5.03, 42.9], [-3.04, 7.4, 41.01], [-7.49, 8.22, 41.01], [-6.37, 7.4, 39.13], [-4.17, 8.22, 39.13], [-0.83, 1.02, 37.26], [-7.49, 8.22, 37.26], [-6.37, 7.4, 35.38], [-6.38, 5.03, 35.38], [-0.83, 1.02, 33.54], [-7.49, 8.21, 33.47], [-6.36, 7.38, 31.55], [-6.35, 5.01, 31.64], [-0.47, 0.99, 30.32], [-7.37, 8.16, 29.6], [0.59, 7.16, 46.18], [-1.89, 1.79, 46.72], [-3.04, 7.4, 44.83], [-0.84, 8.22, 44.75], [0.29, 7.39, 42.86], [0.28, 5.03, 42.9], [-0.83, 1.02, 41.01], [-0.84, 8.22, 41.01], [0.28, 7.4, 39.13], [-1.95, 1.84, 39.13], [-3.04, 7.4, 37.26], [-0.84, 8.22, 37.26], [0.28, 7.4, 35.38], [0.26, 5.03, 35.38], [-3.03, 7.4, 33.54], [-0.81, 8.2, 33.45], [0.29, 7.31, 31.54], [0.3, 4.96, 31.48], [-2.83, 7.24, 30.26], [-0.82, 8.06, 29.59], [-3.84, 10.35, 46.18], [-6.32, 4.98, 46.72], [1.39, 4.21, 44.83], [-5.27, 11.42, 44.75], [-4.14, 10.58, 42.86], [-4.15, 8.22, 42.9], [-5.26, 4.21, 41.01], [-5.28, 11.41, 41.01], [-4.15, 10.59, 39.13], [-6.38, 5.03, 39.13], [1.39, 4.21, 37.26], [-5.28, 11.41, 37.26], [-4.15, 10.59, 35.38], [-4.17, 8.22, 35.38], [1.35, 4.2, 33.45], [-5.32, 11.43, 33.56], [-4.1, 10.65, 31.74], [-4.2, 8.31, 31.7], [1.66, 4.1, 29.66], [-5.12, 11.54, 29.9]], "largest_force_eV_per_A": 0.017}, "run_times": ["structure search with the learned potential PET-MAD and D3 (140 atoms): 321 s on 16 vCPUs (AMD EPYC).", "r²SCAN+rVV10 potentials and edges of a bulk crystal in our DFT code, 2 runs (2 to 4 atoms): 4 to 5 s each on 16 vCPUs (AMD EPYC).", "HSE06 band edges of a bulk crystal in our DFT code, 2 runs (2 to 4 atoms): 8 to 9 s each on 16 vCPUs (AMD EPYC, Intel Xeon).", "r²SCAN+rVV10 relaxation of a slab in our DFT code, 5 runs (60 to 140 atoms): 31 to 235 s each on 16 vCPUs (AMD EPYC, Intel Xeon).", "r²SCAN+rVV10 single point of a slab in our DFT code, 5 runs (60 to 140 atoms): 42 to 386 s each on 16 vCPUs (AMD EPYC, Intel Xeon)."]}